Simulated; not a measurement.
{"formula": "La2Cu2In", "space_group": "Pbam", "property": "orbital make-up of the electronic states", "method": {"name": "r²SCAN, with Löwdin's projections of the states", "program": "our DFT code", "known_error": "In our tests on 61 crystals, our DFT code and VASP agreed within 0.05 eV on a centre and 1 point on a share nine times in ten, but another choice of orbitals often changes a share by 10 to 60% of itself, and typically moves a centre by 0.1 eV, or by 0.3 for an early metal's d and 0.7 for a metal's p."}, "notes": ["Our DFT code projects the states on free atoms' orbitals, made orthogonal by Löwdin's method, and our own script averages over energy, so counts and shares are approximate.", "A shell's centre is the mean energy of the middle 80% of its filled states, over all its element's atoms, and its marks are the means around their 10% and 90% points. Its count includes its share of the bonds, so a formally empty shell has one too.", "Energies are from the Fermi level, and states are counted down to −12 eV, or −17 for La 5d, In 5s and In 5p. A shell may have gaps between its marks, so its centre is a mean and needn't be a level. Weight in a distant band can pull a mark far out, and the centre too.", "Densities of states are of both spins, and are converged to about 5%, except beside narrow peaks and in dips. Those at the Fermi level are averaged over about 0.1 eV, so beside a steep edge they take in its tail.", "The rest of the states lies in shells that aren't named, such as most elements' outer s, or in no orbital, as between the atoms. Most metals' empty p shells aren't projected on, so their neighbours' counts and shares take in part of that weight.", "The d shell of La is wide enough to take in part of the neighbours' states, so its weight in the filled states and at the Fermi level can be too high.", "The f shell of La is empty in the free atom, so its count is mixed in from other states, and its weight in the filled states and at the Fermi level depends much on the projection.", "These states are calculated without spin–orbit coupling, which would split In 5p."], "values": {"filled_shells": {"La 5d": {"electrons_per_atom": 2.3, "centre_eV": -2.03, "lower_mark_eV": -4.8, "upper_mark_eV": -0.2}, "La 4f": {"electrons_per_atom": 0.2, "centre_eV": -1.44, "lower_mark_eV": -3.7, "upper_mark_eV": -0.1}, "Cu 3d": {"electrons_per_atom": 9.7, "centre_eV": -3.27, "lower_mark_eV": -3.8, "upper_mark_eV": -2.7}, "In 5s": {"electrons_per_atom": 1.2, "centre_eV": -5.36, "lower_mark_eV": -6.3, "upper_mark_eV": -2.5}, "In 5p": {"electrons_per_atom": 2.2, "centre_eV": -1.55, "lower_mark_eV": -3.8, "upper_mark_eV": -0.3}}, "states_at_the_fermi_level_per_eV_per_atom": 0.8, "mean_states_per_eV_per_atom_in_ranges_from_the_fermi_level": {"−1.5 to 0 eV": 0.62, "−0.3 to 0 eV": 0.77, "0 to 0.3 eV": 0.87, "0 to 1.5 eV": 0.79}, "shares_at_the_fermi_level_percent": {"La 5d": 55, "In 5p": 17, "La 4f": 7, "Cu 3d": 4, "In 5s": 1, "the rest": 16}, "states_at_the_fermi_level_per_eV_per_atom_of_its_element": {"La 5d": 1.09, "La 4f": 0.13, "Cu 3d": 0.076, "In 5s": 0.037, "In 5p": 0.69}}, "structure": {"cell": {"a": 7.701, "b": 16.382, "c": 3.865}, "sites": [["La", "4g", 0.0914, 0.2155, 0], ["La", "4g", 0.2343, 0.4674, 0], ["Cu", "4h", 0.0402, 0.0734, 0.5], ["Cu", "4h", 0.2053, 0.8219, 0.5], ["In", "4h", 0.0864, 0.6316, 0.5]], "relaxed_in": "r²SCAN", "starting_structure": "a guess, made by putting other elements into another crystal's structure, and relaxing or resizing it with learned potentials"}, "ground_state": {"method": "r²SCAN", "program": "our DFT code", "energy_above_hull_meV_per_atom": 8, "magnetic_order": "none"}, "notes_on_the_results": {"notes": ["Within 1.5 eV of the Fermi level the density of states, per eV and atom and averaged over about 0.1 eV, is highest (1.00) at +0.30 eV. Within 1.5 eV of the Fermi level it is lowest (0.49) at −1.20 eV."]}, "run_times": {"this_property": ["Our DFT code, r²SCAN single point with density of states (20 atoms, 135 k-points, 612-point k-mesh for the density of states): 2.9 min on 16 vCPUs (Intel Xeon)."]}}